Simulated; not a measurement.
{"material": "R-3m GeSb₂Te₄(0001) on R-3m GaGeTe(0001)", "family": "junctions of semiconductors and insulators", "design": {"substrate": "GaGeTe", "film": "GeSb2Te4", "fit": 1}, "method": "One abrupt interface between two stoichiometric slabs in vacuum, at 0 K, with the film strained to the substrate. Indices are on the axes of each space group's standard setting. Each crystal was relaxed beforehand in r²SCAN+rVV10 in VASP. The learned potential PET-MAD ranked its faces and endings, and with D3 chose the arrangement, and but for magnetic metals and some other magnets set the film's thinning and inner displacements and each slab's far face, which DFT holds as they are. r²SCAN+rVV10 in our DFT code (PAW, 480 eV, dipole correction) relaxed up to 6 Å on each side of the interface, and the same atoms of each slab alone, for up to three pairs of endings. The values are those of the pair with the highest work of separation less the cost of its two cuts, which is the potential's less what the bare slabs gain in DFT. Band edges are those of the unstrained bulk crystals in HSE06, plus any spin–orbit shift, lined up by the atoms' potentials in each slab's middle, and followed to the interface along any field there. The spin–orbit shifts of GaGeTe and GeSb₂Te₄ are HSE06's own, on that build. They're how far the whole zone's edges move, against the mean potential, when the coupling is turned on.", "check_against_measurements": {"summary": "The valence offsets were compared with published measurements on 103 pairs, whatever face was measured, and the conduction offsets on 40, many of them derived from measured gaps. They were 0.91 and 0.93 eV off (root mean square). Half of the valence offsets were within 0.38 eV, but 19 missed by over 1 eV, and the worst by 3.9 eV. Sorted afterwards, those with a face that is said to be made neutral by a partly filled plane, or with a warning of a field, did no better than predicting no change, and those with a gap of over 6 eV were about 1.2 eV off. The work and the dipole are unchecked. About a fifth of the library was added after this comparison: most of its magnets, ordered alloys and semimetals, every crystal of over 24 atoms, and those with Pr, Nd or a noble gas.", "properties": {"valence offset": {"bar": "missed, with a mean error in a change of 0.92 eV, against a bar of 0.35 and 1.76 for predicting no change", "least_change_taken_as_resolved": "0.95 eV"}, "conduction offset": {"bar": "missed, with a mean error in a change of 0.70 eV, against a bar of 0.35 and 1.42 for predicting no change", "least_change_taken_as_resolved": "0.95 eV"}}}, "known_limit": "Our DFT code often warns that a k-mesh, which is shifted off Γ, lacks the crystal's symmetry. For 107 bulk crystals with that warning, the HSE06 gaps were within 0.1 eV of VASP's. Its effect on the slabs is untested.", "warnings": ["GeSb₂Te₄ is a small ordered cell, which stands for a crystal whose mixed atoms are usually disordered. Its gap and band edges may differ from a random one's by a few tenths of an eV.", "Nothing tests how far the two crystals would react in time, or whether this interface could be grown. Other faces, endings or oxygen contents can give very different values."], "caution": "Some of these results are doubtful; see the notes after them.", "substrate": {"formula": "GaGeTe", "space_group": "R-3m", "lattice_lengths_A": [4.054, 4.054, 35.182], "face": "(0001)", "cells_in_the_ending": 1, "outer_planes_before_relaxing": "Te, Ga at 1.3 Å", "on_the_relaxed_bare_face": "each element's outermost atom lies at a depth of 0.0 Å for Te, 1.3 Å for Ga and 3.7 Å for Ge", "hse06_gap_eV": 0.79, "r2scan_rvv10_gap_without_spin_orbit_coupling_eV": 0.51, "spin_orbit_coupling_included": true, "bare_ionisation_energy_eV": 4.6, "bare_electron_affinity_eV": 3.81}, "film": {"formula": "GeSb2Te4", "space_group": "R-3m", "lattice_lengths_A": [4.26, 4.26, 41.25], "face": "(0001)", "cells_in_the_ending": 1, "outer_planes_before_relaxing": "Te, Sb at 1.7 Å", "on_the_relaxed_bare_face": "each element's outermost atom lies at a depth of 0.0 Å for Te, 1.8 Å for Sb and 5.6 Å for Ge", "note": "The lattice lengths are the unstrained crystal's, and the bare levels the strained film's.", "hse06_gap_eV": 0.12, "r2scan_rvv10_gap_without_spin_orbit_coupling_eV": 0.31, "spin_orbit_coupling_included": true, "bare_ionisation_energy_eV": 4.34, "bare_electron_affinity_eV": 4.21}, "fit": "1 cell of GeSb₂Te₄(0001) on 1 of GaGeTe(0001), with [11-20] along [1-210], in 14.2 Å² and 26 atoms; the film is strained by −4.8% and −4.8% in the plane and +5.0% along its normal", "values": {"valence_offset_eV": 0.25, "conduction_offset_eV": -0.42, "work_of_separation_J_per_m2": 0.28, "shortest_distance_across_A": 4.12, "interface_dipole_eV": -0.02, "alignment": "straddling (type I), with the lower conduction edge in GeSb₂Te₄ and the higher valence edge in GeSb₂Te₄"}, "standard_errors": {}, "definitions": {"valence_offset_eV": "The film's valence edge less the substrate's.", "conduction_offset_eV": "The film's conduction edge less the substrate's.", "work_of_separation_J_per_m2": "The energy to part the interface into two relaxed slabs, with the film still strained.", "shortest_distance_across_A": "The shortest distance between an atom of the substrate and one of the film.", "interface_dipole_eV": "How far joining raises the film's levels against the substrate's, from where a common vacuum level puts them."}, "search": ["the learned potential PET-MAD, with D3's dispersion, relaxed 32 placings, and has a work of separation of 0.29 J/m² for this one", "GaGeTe ends, before relaxing and in one cell of its face, in Te, Ga at 1.3 Å", "GeSb₂Te₄ ends, before relaxing and in one cell of its face, in Te, Sb at 1.7 Å"], "other_endings": [], "bonding": "shortest distance across 4.12 Å (Te–Te, the film's atom first); contacts within 1.17 times their covalent radii and 0.7 Å of both atoms' shortest: none", "structure": {"cell_A": [[4.054, 0.0, 0.0], [-2.027, 3.511, 0.0], [0.0, 0.0, 64.0]], "symbols": "Te Ga Ge Ge Ga Te Te Ga Ge Ge Ga Te Te Sb Te Ge Te Sb Te Te Sb Te Ge Te Sb Te", "substrate_atoms": 12, "positions_from_the_learned_potential_A": [[0.01, 0.0, 7.49], [2.03, 1.17, 8.75], [2.03, 1.17, 11.17], [0.0, 2.34, 11.99], [-0.0, 2.34, 14.41], [2.03, 3.51, 15.67], [0.0, 2.34, 19.24], [2.03, 3.51, 20.5], [2.03, 3.51, 22.92], [2.02, 1.17, 23.73], [2.03, 1.18, 26.16], [0.0, 2.35, 27.42], [2.08, 1.18, 56.51], [0.06, 0.01, 54.72], [0.05, 2.35, 52.6], [2.08, 1.18, 50.87], [0.05, 0.01, 49.1], [0.05, 2.35, 47.0], [2.07, 1.18, 45.21], [0.05, 0.01, 42.1], [0.05, 2.35, 40.31], [2.08, 1.18, 38.2], [0.05, 0.01, 36.43], [0.05, 2.35, 34.71], [2.08, 1.18, 32.59], [0.05, 0.01, 30.81]], "relaxed_positions_A": [[0.01, 0.0, 7.49], [2.03, 1.17, 8.75], [2.03, 1.17, 11.17], [0.0, 2.34, 11.99], [0.0, 2.34, 14.41], [2.03, 3.51, 15.67], [0.0, 2.34, 19.24], [2.03, 3.51, 20.5], [2.03, 3.51, 22.92], [2.03, 1.17, 23.72], [2.03, 1.18, 26.15], [0.0, 2.35, 27.41], [2.07, 1.18, 56.51], [0.05, 0.01, 54.72], [0.04, 2.36, 52.6], [2.07, 1.18, 50.87], [0.04, 0.01, 49.11], [0.04, 2.35, 47.0], [2.07, 1.18, 45.21], [0.04, 0.01, 42.1], [0.05, 2.35, 40.31], [2.07, 1.18, 38.2], [0.04, 0.01, 36.44], [0.05, 2.35, 34.7], [2.07, 1.18, 32.6], [0.05, 0.01, 30.82]], "largest_force_eV_per_A": 0.007}, "notes_on_the_results": {"warnings": ["Spin–orbit coupling may close or invert GeSb₂Te₄'s gap, so its edges may be out by a few tenths of an eV.", "The comparison with measurements had no search of the whole zone, and took every spin–orbit shift from r²SCAN, so it doesn't test how the edges of GaGeTe and GeSb₂Te₄ are found here."]}, "run_times": ["structure search with the learned potential PET-MAD and D3 (26 atoms): 70 s on 16 vCPUs (Intel Xeon).", "r²SCAN+rVV10 potentials and edges of a bulk crystal in our DFT code, 2 runs (6 to 7 atoms): 5 to 18 s each on 16 vCPUs (AMD EPYC, Intel Xeon).", "HSE06 band edges of a bulk crystal in our DFT code, 2 runs (6 to 7 atoms): 15 to 31 s each on 16 vCPUs (AMD EPYC).", "r²SCAN+rVV10 relaxation of a slab in our DFT code, 3 runs (12 to 26 atoms): 23 to 87 s each on 16 vCPUs (AMD EPYC, Intel Xeon).", "r²SCAN+rVV10 single point of a slab in our DFT code, 3 runs (12 to 26 atoms): 15 to 31 s each on 16 vCPUs (AMD EPYC, Intel Xeon).", "HSE06 band edges of GaGeTe, at listed points and over the zone, in our DFT code (6 atoms): 14 s on 16 vCPUs (AMD EPYC).", "HSE06 band edges of GaGeTe over the zone, without and with spin–orbit coupling, each started from r²SCAN, in our DFT code (6 atoms): 75 s on 16 vCPUs (Intel Xeon).", "HSE06 band edges of GeSb₂Te₄, at listed points and over the zone, in our DFT code (7 atoms): 35 s on 16 vCPUs (Intel Xeon).", "HSE06 band edges of GeSb₂Te₄ over the zone, without and with spin–orbit coupling, each started from r²SCAN, in our DFT code (7 atoms): 131 s on 16 vCPUs (Intel Xeon)."]}